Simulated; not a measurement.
{"formula": "La6MgGe2Se14", "space_group": "P3", "property": "dielectric response", "method": {"name": "r²SCAN perturbation theory for the field, and r²SCAN+rVV10 finite displacements for the vibrations, at 0 K", "program": "dft", "known_error": "In our tests against measurements, in r²SCAN, electronic permittivities of main-group and closed-shell compounds were typically 4% too high (65 crystals), and static ones under 20 were 4% off (85, mostly measured at room temperature)."}, "notes": ["The indices and the reflectance, at normal incidence, hold well below the gap and above the vibrations, and the polarisability is by Clausius and Mossotti's relation. A single permittivity is a mean over directions, and the single index and the reflectance follow from the mean electronic permittivity. The principal indices are listed lowest first, and the birefringence is their spread.", "Tensors have x along a and y in the plane of a and b, and a Born tensor is that of the atom at its site's listed position, with a row for each direction of the field. An element's sites are numbered in the structure's order.", "The listed frequencies are harmonic, at Γ and transverse, with each degenerate set given once. Stability away from Γ wasn't calculated.", "The static permittivity is for a cell that keeps its shape, so it leaves out any part from a piezoelectric strain.", "The remaining notes are on the crystal's structure and ground state.", "The gap in r²SCAN+rVV10 is typically 20 to 30% too narrow, by our tests."], "structure": {"cell": {"a": 10.759, "c": 6.089}, "sites": [["La", "3d", 0.1294, 0.3574, 0], ["La", "3d", 0.3571, 0.2267, 0.4944], ["Mg", "1a", 0, 0, 0.7634], ["Ge", "1b", "1/3", "2/3", 0.4156], ["Ge", "1c", "2/3", "1/3", 0.9076], ["Se", "1b", "1/3", "2/3", 0.7956], ["Se", "1c", "2/3", "1/3", 0.2884], ["Se", "3d", 0.0915, 0.2482, 0.524], ["Se", "3d", 0.1016, 0.5823, 0.2638], ["Se", "3d", 0.2481, 0.159, 0.0045], ["Se", "3d", 0.5199, 0.1012, 0.758]], "relaxed_in": "r²SCAN+rVV10", "starting_structure": "a guess, made by putting other elements into another crystal's structure, and relaxing or resizing it with learned potentials"}, "values": {"static_permittivity": 16.3, "electronic_permittivity": 7.61, "ionic_permittivity": 8.67, "refractive_index": 2.76, "principal_refractive_indices": [2.745, 2.745, 2.785], "birefringence": 0.04, "reflectance_below_the_gap": 0.219, "electronic_polarisability_Å3_per_formula_unit": 100, "static_permittivity_tensor": [[15.1, 0, 0], [0, 15.1, 0], [0, 0, 18.6]], "electronic_permittivity_tensor": [[7.54, 0, 0], [0, 7.54, 0], [0, 0, 7.76]], "born_charges_e": [{"site": "La1", "mean": 4.22, "tensor": [[3.88, -0.09, 0.39], [0.04, 4.85, 0.63], [0.19, 0.23, 3.95]]}, {"site": "La2", "mean": 4.25, "tensor": [[4.6, 0.34, 0.62], [0.49, 4.13, -0.09], [-0.04, -0.29, 4.01]]}, {"site": "Mg", "mean": 2.12, "tensor": [[2.19, -0.09, 0], [0.09, 2.19, 0], [0, 0, 1.97]]}, {"site": "Ge1", "mean": 2.74, "tensor": [[2.54, 0.17, 0], [-0.17, 2.54, 0], [0, 0, 3.13]]}, {"site": "Ge2", "mean": 2.72, "tensor": [[2.51, 0.19, 0], [-0.19, 2.51, 0], [0, 0, 3.15]]}, {"site": "Se1", "mean": -2.01, "tensor": [[-1.85, -0.05, 0], [0.05, -1.85, 0], [0, 0, -2.32]]}, {"site": "Se2", "mean": -2.09, "tensor": [[-1.9, -0.07, 0], [0.07, -1.9, 0], [0, 0, -2.47]]}, {"site": "Se3", "mean": -2.69, "tensor": [[-3.39, -0.15, 0.04], [-0.31, -1.85, 0.19], [-0.04, 0.17, -2.83]]}, {"site": "Se4", "mean": -2.14, "tensor": [[-2.56, 0.14, 0.31], [0.21, -2.14, -0.12], [0.33, -0.11, -1.71]]}, {"site": "Se5", "mean": -2.72, "tensor": [[-2.47, 0.87, -0.22], [0.69, -2.79, -0.3], [-0.36, -0.26, -2.91]]}, {"site": "Se6", "mean": -2.08, "tensor": [[-2.33, -0.28, 0.27], [-0.19, -2.26, 0.22], [0.25, 0.25, -1.65]]}], "infrared_active_frequencies_cm-1": [44, 59, 67, 70, 75, 77, 80, 83, 88, 90, 94, 99, 105, 105, 106, 113, 117, 120, 122, 123, 127, 129, 133, 134, 137, 141, 145, 156, 157, 160, 165, 167, 172, 176, 179, 184, 192, 207, 207, 247, 264, 274, 301, 305], "permittivity_that_each_adds": [0.48, 0.0, 0.06, 0.03, 0.01, 0.15, 0.14, 0.13, 0.0, 0.17, 0.0, 0.42, 0.31, 0.56, 0.34, 1.03, 0.79, 0.0, 0.05, 0.03, 0.04, 0.16, 0.28, 0.01, 0.03, 0.06, 0.06, 0.02, 0.0, 0.05, 0.41, 1.38, 0.25, 0.03, 0.4, 0.06, 0.13, 0.03, 0.0, 0.23, 0.23, 0.0, 0.1, 0.01], "other_optical_frequencies_cm-1": [], "highest_polar_longitudinal_frequency_cm-1": 310}, "ground_state": {"method": "r²SCAN+rVV10", "program": "dft", "energy_above_hull_meV_per_atom": 0, "magnetic_order": "none"}, "notes_on_the_results": {"notes": ["Of the 8.67 that the ions add to the mean permittivity, 1.38 comes from the vibration at 167 cm⁻¹ (kinetic energy 78% Se and 19% La), 1.03 from that at 113 cm⁻¹ (53% La and 42% Se) and 0.79 from that at 117 cm⁻¹ (68% Se and 30% La). The lowest vibration that adds 0.1 or more is at 44 cm⁻¹ (65% La and 35% Se), and adds 0.48. The polar vibrations' mean frequency, weighted by what each adds and taken over inverse squares, is 105 cm⁻¹.", "The lowest optical vibration's kinetic energy is 65% La and 35% Se, and the highest one's 60% Ge and 40% Se."]}, "run_times": {"this_property": ["r²SCAN+rVV10 finite-difference Γ-point phonons with their ground state (23 atoms, 36 k-points): 11 min on 16 vCPUs (Intel Xeon).", "r²SCAN DFPT permittivity and Born charges with their ground state (23 atoms, 36 k-points, further k-points of its own for the field's response): 65 s on 16 vCPUs (Intel Xeon).", "Together these used 3.1 vCPU-hours."]}}